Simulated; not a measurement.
{"series": "Covers on the 0.69 nm (111) film of Al (fcc)", "what_changes": "the element on its upper face, at 7.3 atoms per nm²", "about": "These values are gathered from the members' own records, and the series may have further members that aren't given here. A pair of members is compared in the methods that have both. The methods disagree on it if two put it in opposite orders, each by more than any stated margin, and it's otherwise too close to tell if one is within that margin. Signs are counted likewise. A percentage is null where the mean size is within the margin. Agreement between methods doesn't show that they're right.", "quantities": [{"quantity": "the change in the ballistic conductance along [10-1], in % of the bare film's", "methods_and_checks": ["Plane-wave DFT in VASP, for perfect, free-standing cuts through the crystal, relaxed in r²SCAN, and scaled to each other method's lattice. The cover has one atom in every 2 repeats of the bare film, or 7.3 per nm². It's perfectly ordered, so it changes the bands but scatters nothing. Its atoms lie 2.8 Å apart, in rows that are 4.9 Å apart and run at 60° to [10-1] and 30° to [1-21]. Sizes are nominal. The ballistic conductance counts the open channels at 300 K, and isn't a resistivity. It hasn't been checked against measurements."], "members": [{"member": "Cl", "note": "An atom moved by 1.0 Å from the bare film, so this has partly rebuilt itself, and may no longer have the named faces or the crystal's packing. Cl atoms this close in their rows probably repel one another, so they bind more weakly than in a sparser cover, and their overlap may be much of the change in conductance.", "r²SCAN": 16.0, "PBEsol": 12.0, "RPBE": 13.0}, {"member": "F", "note": "An atom moved by 1.0 Å from the bare film, so this has partly rebuilt itself, and may no longer have the named faces or the crystal's packing.", "r²SCAN": 17.0, "PBEsol": 17.0, "RPBE": 16.0}, {"member": "H", "note": "In r²SCAN the cover is unstable to its molecules at this coverage.", "r²SCAN": -28.0, "PBEsol": -30.0, "RPBE": -31.0}, {"member": "N", "note": "Another buckling of this thin film may be slightly lower, and could have other conductances and another work function. An atom moved by 0.9 Å from the bare film, so this has partly rebuilt itself, and may no longer have the named faces or the crystal's packing.", "r²SCAN": -29.0, "PBEsol": -33.0, "RPBE": -33.0}, {"member": "O", "r²SCAN": -47.0, "PBEsol": -48.0, "RPBE": -49.0}], "agreement": {"margin": 3.0, "all methods": {"on_each_member's_sign": {"agree": 5, "disagree": 0}, "on_each_pair's_order": {"agree": 8, "disagree": 0, "too_close_to_tell": 2}}, "PBEsol against r²SCAN": {"on_each_member's_sign": {"agree": 5, "disagree": 0}, "on_each_pair's_order": {"agree": 8, "disagree": 0, "too_close_to_tell": 2}, "mean_difference": -2.2, "mean_absolute_difference_as_percent_of_the_mean_size": 8.0, "mean_absolute_difference_in_changes_between_members_as_percent_of_their_mean_size": 6.4}, "RPBE against r²SCAN": {"on_each_member's_sign": {"agree": 5, "disagree": 0}, "on_each_pair's_order": {"agree": 8, "disagree": 0, "too_close_to_tell": 2}, "mean_difference": -2.6, "mean_absolute_difference_as_percent_of_the_mean_size": 9.5, "mean_absolute_difference_in_changes_between_members_as_percent_of_their_mean_size": 4.0}}}, {"quantity": "the change in the ballistic conductance along [1-21], in % of the bare film's", "methods_and_checks": ["Plane-wave DFT in VASP, for perfect, free-standing cuts through the crystal, relaxed in r²SCAN, and scaled to each other method's lattice. The cover has one atom in every 2 repeats of the bare film, or 7.3 per nm². It's perfectly ordered, so it changes the bands but scatters nothing. Its atoms lie 2.8 Å apart, in rows that are 4.9 Å apart and run at 60° to [10-1] and 30° to [1-21]. Sizes are nominal. The ballistic conductance counts the open channels at 300 K, and isn't a resistivity. It hasn't been checked against measurements."], "members": [{"member": "Cl", "note": "An atom moved by 1.0 Å from the bare film, so this has partly rebuilt itself, and may no longer have the named faces or the crystal's packing. Cl atoms this close in their rows probably repel one another, so they bind more weakly than in a sparser cover, and their overlap may be much of the change in conductance.", "r²SCAN": 10.0, "PBEsol": 7.0, "RPBE": 7.0}, {"member": "F", "note": "An atom moved by 1.0 Å from the bare film, so this has partly rebuilt itself, and may no longer have the named faces or the crystal's packing.", "r²SCAN": 13.0, "PBEsol": 12.0, "RPBE": 12.0}, {"member": "H", "note": "In r²SCAN the cover is unstable to its molecules at this coverage.", "r²SCAN": -30.0, "PBEsol": -32.0, "RPBE": -33.0}, {"member": "N", "note": "Another buckling of this thin film may be slightly lower, and could have other conductances and another work function. An atom moved by 0.9 Å from the bare film, so this has partly rebuilt itself, and may no longer have the named faces or the crystal's packing.", "r²SCAN": -24.0, "PBEsol": -29.0, "RPBE": -29.0}, {"member": "O", "r²SCAN": -45.0, "PBEsol": -46.0, "RPBE": -46.0}], "agreement": {"margin": 3.0, "all methods": {"on_each_member's_sign": {"agree": 5, "disagree": 0}, "on_each_pair's_order": {"agree": 8, "disagree": 0, "too_close_to_tell": 2}}, "PBEsol against r²SCAN": {"on_each_member's_sign": {"agree": 5, "disagree": 0}, "on_each_pair's_order": {"agree": 8, "disagree": 0, "too_close_to_tell": 2}, "mean_difference": -2.4, "mean_absolute_difference_as_percent_of_the_mean_size": 9.8, "mean_absolute_difference_in_changes_between_members_as_percent_of_their_mean_size": 6.4}, "RPBE against r²SCAN": {"on_each_member's_sign": {"agree": 5, "disagree": 0}, "on_each_pair's_order": {"agree": 9, "disagree": 0, "too_close_to_tell": 1}, "mean_difference": -2.6, "mean_absolute_difference_as_percent_of_the_mean_size": 10.7, "mean_absolute_difference_in_changes_between_members_as_percent_of_their_mean_size": 6.4}}}]}